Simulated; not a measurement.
{"material": "Pm-3m BaNbO₃(111) on P6₃/mmc InGaO₃(0001)", "family": "metals on semiconductors and insulators", "design": {"substrate": "InGaO3", "film": "BaNbO3", "fit": 1}, "method": "One abrupt interface between two stoichiometric slabs in vacuum, at 0 K, with the film strained to the substrate. Indices are on the axes of each space group's standard setting. Each crystal was relaxed beforehand in r²SCAN+rVV10 in VASP. The learned potential PET-MAD ranked its faces and endings, and with D3 chose the arrangement, and but for magnetic metals and some other magnets set the film's thinning and inner displacements and each slab's far face, which DFT holds as they are. r²SCAN+rVV10 in our DFT code (PAW, 480 eV, dipole correction) relaxed up to 6 Å on each side of the interface, and the same atoms of each slab alone, for up to three pairs of endings. The values are those of the pair with the highest work of separation less the cost of its two cuts, which is the potential's less what the bare slabs gain in DFT. Band edges are those of the unstrained bulk crystals in HSE06, plus any spin–orbit shift from r²SCAN in VASP, lined up by the atoms' potentials in each slab's middle, and followed to the interface along any field there.", "check_against_measurements": {"summary": "The barriers were compared with published measurements on 249 pairs, whatever face was measured and with a pair's two barriers related by its measured gap, and were 0.45 eV off for electrons and 0.53 for holes (root mean square), with the largest misses on wide gaps. Their differences between two substrates under one metal beat predicting none, though for electrons only narrowly without the gaps of over 5 eV, but those between two metals on one substrate didn't: they were 0.44 eV off against 0.38, though 70% of those measured at 0.2 eV or more had the right sign. The works were compared with those of 62 pairs, mostly from liquid drops on ceramics or glass and then raised by 28% (the median by which the solid metals' calculated surface energies exceed their liquids' measured surface tensions), and were 0.76 J/m² too high on average, most of all on nitrides, SiC and diamond, and their differences were worse than predicting none (1.04 against 0.54 J/m²). The dipole is unchecked. Where two metals' barriers were calculated to differ by 0.65 eV or more, the measured difference was typically a third of that, so a ranking of metals is the calculation's, and may not hold in real contacts. The 25 electron barriers that were calculated at 0.6 eV or less, with 1.5 eV or more for holes, were 0.5 eV too low on average. About a fifth of the library was added after this comparison: most of its magnets, ordered alloys and semimetals, every crystal of over 24 atoms, and those with Pr, Nd or a noble gas. Eleven electron barriers with those metals, seven of them Cr's, were then 0.77 eV off, or 0.43 without Cr on BN, which was 2.2 eV too low. Three more were stopped unfinished.", "properties": {"electron barrier": {"bar": "missed, with an error in a change of substrate of 0.63 eV, against a bar of 0.40 and 1.31 for predicting no change", "least_change_taken_as_resolved": "0.65 eV"}, "hole barrier": {"bar": "missed, with an error in a change of substrate of 0.80 eV, against a bar of 0.40 and 1.71 for predicting no change", "least_change_taken_as_resolved": "0.8 eV"}}, "failed": {"a barrier's change between two metals on one substrate": "an error of 0.44 eV, against a bar of 0.40 and 0.38 for predicting no change", "work of separation": "an error in a change of 1.04 J/m², against a bar of 0.45 and 0.54 for predicting no change"}}, "known_limit": "Against measurements of liquid metals on crystals with a gap, this method's works of separation did worse than predicting no change. They are those of ideal, clean faces, and can be many times the measured ones, above all on diamond, SiC and nitrides.", "warnings": ["BaNbO₃ is taken to have no magnetic order, and so has no spin here, whether or not r²SCAN would give it a moment.", "Nothing tests how far the two crystals would react in time, or whether this interface could be grown. Other faces, endings or oxygen contents can give very different values."], "caution": "Some of these results are doubtful; see the notes after them.", "substrate": {"formula": "InGaO3", "space_group": "P6_3/mmc", "lattice_lengths_A": [3.322, 3.322, 12.027], "face": "(0001)", "cells_in_the_ending": 2, "outer_planes_before_relaxing": "GaO, O₂ at 2.0 Å", "on_the_relaxed_bare_face": "each element's outermost atom lies at a depth of 0.0 Å for O, 0.7 Å for Ga and 3.5 Å for In", "hse06_gap_eV": 3.3, "r2scan_rvv10_gap_without_spin_orbit_coupling_eV": 2.19, "spin_orbit_coupling_included": true, "bare_ionisation_energy_eV": 8.01, "bare_electron_affinity_eV": 4.71}, "film": {"formula": "BaNbO3", "space_group": "Pm-3m", "lattice_lengths_A": [4.087, 4.087, 4.087], "face": "(111)", "cells_in_the_ending": 1, "outer_planes_before_relaxing": "Nb, BaO₃ at 1.2 Å, Nb at 2.4 Å", "on_the_relaxed_bare_face": "each element's outermost atom lies at a depth of 0.0 Å for Nb, 0.7 Å for O and 1.0 Å for Ba", "note": "The lattice lengths are the unstrained crystal's, and the bare levels the strained film's.", "bare_work_function_eV": 4.12}, "fit": "2 cells of BaNbO₃(111) on 6 of InGaO₃(0001), with [10-1] along [01-10], in 57.3 Å² and 140 atoms; the film is strained by −0.5% and −0.5% in the plane and +0.5% along its normal", "values": {"electron_barrier_eV": -0.2, "hole_barrier_eV": 3.5, "work_of_separation_J_per_m2": 3.19, "shortest_distance_across_A": 1.76, "interface_dipole_eV": -0.39}, "standard_errors": {"electron_barrier_eV": 0.2, "hole_barrier_eV": 0.2, "interface_dipole_eV": 0.2}, "definitions": {"electron_barrier_eV": "The substrate's conduction edge less the Fermi level.", "hole_barrier_eV": "The Fermi level less the substrate's valence edge.", "work_of_separation_J_per_m2": "The energy to part the interface into two relaxed slabs, with the film still strained.", "shortest_distance_across_A": "The shortest distance between an atom of the substrate and one of the film.", "interface_dipole_eV": "How far joining raises the film's levels against the substrate's, from where a common vacuum level puts them.", "standard_errors": "Rough allowances for tied endings, a field in a slab, charge in r²SCAN's bands or a semimetal's gap on the k-mesh. They aren't statistical, and leave out the method's own error."}, "search": ["the learned potential PET-MAD, with D3's dispersion, relaxed 32 placings of 2 pairs of endings, and has a work of separation of 3.10 J/m² for this one", "InGaO₃(0001) is made neutral by a partly filled outer plane, and ends, before relaxing and in 2 cells of its face, in GaO, O₂ at 2.0 Å", "BaNbO₃ ends, before relaxing and in one cell of its face, in Nb, BaO₃ at 1.2 Å, Nb at 2.4 Å"], "other_endings": [], "bonding": "shortest distance across 1.76 Å (Nb–O, the film's atom first); contacts within 1.17 times their covalent radii and 0.7 Å of both atoms' shortest: Nb–O 5.2 per nm² at 1.76–1.87 Å, Ba–Ga 1.7 per nm² at 3.06 Å", "structure": {"cell_A": [[-4.982, -2.877, 0.0], [4.982, -8.63, 0.0], [0.0, 0.0, 44.8]], "symbols": "Ga O O O In In O O Ga O Ga O O O In In O O Ga O Ga O O O In In O O O Ga Ga O O O In In O O Ga O Ga O O O In In O O Ga O Ga O O O In In O O O Ga Ga O O O In In O O Ga O Ga O O O In In O O Ga O Ga O O O In In O O O Ga Ba O O O Nb Ba O O O Nb Ba O O O Nb Ba O O O Nb Ba O O O Nb Ba O O O Nb Ba O O O Nb Ba O O O Nb Ba O O O Nb Ba O O O Nb", "substrate_atoms": 90, "positions_from_the_learned_potential_A": [[0.37, -7.46, 7.59], [-0.4, -5.99, 6.89], [1.62, -4.82, 9.46], [0.04, -7.65, 9.37], [3.28, -5.78, 10.41], [0.03, -5.73, 10.57], [-0.01, -3.84, 11.57], [-1.65, -6.7, 11.5], [-0.0, -3.84, 13.49], [-1.66, -8.63, 13.49], [-1.66, -6.71, 13.49], [-0.0, -5.75, 13.49], [-0.0, -3.84, 15.45], [-1.66, -6.71, 15.45], [-1.66, -8.63, 16.5], [-0.0, -5.75, 16.5], [1.66, -4.79, 17.55], [-0.0, -7.67, 17.55], [1.66, -4.79, 19.51], [-1.66, -8.63, 19.51], [-0.0, -7.67, 19.51], [-0.0, -5.75, 19.51], [1.67, -4.78, 21.55], [-0.05, -7.65, 21.48], [3.32, -5.77, 22.58], [-0.0, -5.72, 22.52], [-0.15, -3.72, 23.61], [-1.7, -6.7, 23.65], [2.93, -5.35, 26.06], [-2.02, -6.41, 25.46], [-1.29, -4.58, 7.59], [-2.06, -3.11, 6.89], [-0.04, -1.94, 9.46], [-1.62, -4.77, 9.37], [1.62, -2.9, 10.41], [-1.63, -2.86, 10.57], [3.31, -9.59, 11.57], [-3.31, -3.83, 11.5], [-1.66, -0.96, 13.49], [1.66, -2.88, 13.49], [-3.32, -3.84, 13.49], [-1.66, -2.88, 13.49], [-1.66, -0.96, 15.45], [-3.32, -3.84, 15.45], [1.66, -2.88, 16.5], [-1.66, -2.88, 16.5], [-0.0, -1.92, 17.55], [-1.66, -4.79, 17.55], [-0.0, -1.92, 19.51], [1.66, -2.88, 19.51], [-1.66, -4.79, 19.51], [-1.66, -2.88, 19.51], [0.04, -1.86, 21.44], [-1.65, -4.89, 21.43], [1.6, -2.83, 22.54], [-1.68, -2.88, 22.1], [-1.6, -1.26, 23.6], [-3.14, -3.76, 23.51], [0.71, -1.38, 26.04], [-1.47, -2.8, 24.86], [-2.95, -1.71, 7.59], [1.26, -8.86, 6.89], [3.28, -7.69, 9.46], [1.7, -10.52, 9.37], [4.94, -8.65, 10.41], [1.69, -8.61, 10.57], [1.65, -6.72, 11.57], [0.01, -9.58, 11.5], [1.66, -6.71, 13.49], [0.0, 0.0, 13.49], [-0.0, -9.59, 13.49], [1.66, -8.63, 13.49], [1.66, -6.71, 15.45], [-0.0, -9.59, 15.45], [0.0, 0.0, 16.5], [1.66, -8.63, 16.5], [3.32, -7.67, 17.55], [1.66, -10.55, 17.55], [3.32, -7.67, 19.51], [0.0, 0.0, 19.51], [1.66, -10.55, 19.51], [1.66, -8.63, 19.51], [3.43, -7.69, 21.61], [1.54, -10.53, 21.45], [-4.95, -2.92, 22.79], [1.68, -8.65, 22.36], [1.55, -6.82, 23.6], [0.12, -9.28, 23.78], [3.13, -8.28, 26.03], [0.66, -7.87, 25.04], [2.37, -6.98, 37.91], [-0.11, -5.51, 37.56], [-0.08, -8.44, 37.57], [2.35, -4.13, 37.56], [0.72, -9.86, 36.73], [-0.94, -6.98, 35.52], [1.56, -8.4, 35.23], [1.56, -5.57, 35.23], [4.01, -6.98, 35.23], [2.38, -6.98, 34.2], [0.72, -9.86, 32.94], [-1.77, -8.42, 32.94], [3.21, -8.42, 32.94], [0.72, -6.99, 32.94], [-0.95, -6.98, 31.8], [2.38, -6.98, 30.61], [-0.15, -5.54, 30.64], [-0.11, -8.42, 30.62], [-2.59, -7.0, 30.63], [0.76, -9.86, 29.35], [-0.89, -6.99, 28.31], [1.56, -8.38, 28.35], [1.47, -5.6, 28.4], [4.0, -6.92, 28.32], [2.51, -6.94, 27.0], [-2.61, -4.1, 37.91], [-0.11, -11.27, 37.56], [-0.08, -2.68, 37.57], [2.35, -9.89, 37.56], [0.72, -4.11, 36.73], [-0.94, -1.23, 35.52], [-3.42, -5.53, 35.23], [-3.42, -2.69, 35.23], [-0.97, -4.11, 35.23], [-2.6, -4.11, 34.2], [0.72, -4.11, 32.94], [-1.77, -2.67, 32.94], [-1.77, -5.55, 32.94], [-4.26, -4.11, 32.94], [-0.94, -1.24, 31.77], [-2.61, -4.11, 30.59], [-0.11, -11.31, 30.58], [-0.12, -2.66, 30.62], [2.39, -9.88, 30.59], [0.68, -4.11, 29.33], [-1.01, -1.23, 28.02], [-3.37, -5.54, 28.36], [-3.4, -2.68, 28.23], [-0.93, -4.1, 28.28], [-2.79, -4.19, 26.97]], "relaxed_positions_A": [[0.37, -7.46, 7.59], [-0.4, -5.99, 6.89], [1.62, -4.82, 9.46], [0.04, -7.65, 9.37], [3.28, -5.78, 10.41], [0.03, -5.73, 10.57], [-0.01, -3.84, 11.57], [-1.65, -6.7, 11.5], [0.0, -3.84, 13.49], [-1.66, -8.63, 13.49], [-1.66, -6.71, 13.49], [0.0, -5.75, 13.49], [0.0, -3.84, 15.45], [-1.66, -6.71, 15.45], [-1.66, -8.63, 16.5], [0.0, -5.75, 16.5], [1.66, -4.79, 17.55], [0.0, -7.67, 17.55], [1.66, -4.79, 19.51], [-1.66, -8.63, 19.51], [0.0, -7.67, 19.51], [0.0, -5.75, 19.51], [1.67, -4.77, 21.52], [-0.03, -7.67, 21.46], [3.32, -5.76, 22.6], [-0.01, -5.72, 22.5], [-0.17, -3.73, 23.57], [-1.72, -6.68, 23.61], [2.83, -5.38, 26.13], [-1.59, -6.44, 25.49], [-1.29, -4.58, 7.59], [-2.06, -3.11, 6.89], [-0.04, -1.94, 9.46], [-1.62, -4.77, 9.37], [1.62, -2.9, 10.41], [-1.63, -2.86, 10.57], [3.31, -9.59, 11.57], [-3.31, -3.83, 11.5], [-1.66, -0.96, 13.49], [1.66, -2.88, 13.49], [-3.32, -3.84, 13.49], [-1.66, -2.88, 13.49], [-1.66, -0.96, 15.45], [-3.32, -3.84, 15.45], [1.66, -2.88, 16.5], [-1.66, -2.88, 16.5], [0.0, -1.92, 17.55], [-1.66, -4.79, 17.55], [0.0, -1.92, 19.51], [1.66, -2.88, 19.51], [-1.66, -4.79, 19.51], [-1.66, -2.88, 19.51], [0.07, -1.84, 21.43], [-1.67, -4.87, 21.42], [1.61, -2.82, 22.6], [-1.66, -2.87, 22.09], [-1.6, -1.23, 23.59], [-3.11, -3.72, 23.51], [0.7, -1.45, 26.09], [-1.54, -2.91, 24.84], [-2.95, -1.71, 7.59], [1.26, -8.86, 6.89], [3.28, -7.69, 9.46], [1.7, -10.52, 9.37], [4.94, -8.65, 10.41], [1.69, -8.61, 10.57], [1.65, -6.72, 11.57], [0.01, -9.58, 11.5], [1.66, -6.71, 13.49], [0.0, 0.0, 13.49], [0.0, -9.59, 13.49], [1.66, -8.63, 13.49], [1.66, -6.71, 15.45], [0.0, -9.59, 15.45], [0.0, 0.0, 16.5], [1.66, -8.63, 16.5], [3.32, -7.67, 17.55], [1.66, -10.55, 17.55], [3.32, -7.67, 19.51], [0.0, 0.0, 19.51], [1.66, -10.55, 19.51], [1.66, -8.63, 19.51], [3.42, -7.68, 21.58], [1.56, -10.52, 21.43], [-4.95, -2.88, 22.81], [1.71, -8.66, 22.4], [1.56, -6.8, 23.57], [0.12, -9.31, 23.78], [2.37, -8.25, 25.9], [0.68, -7.82, 25.03], [2.32, -7.02, 37.96], [-0.16, -5.56, 37.62], [-0.13, -8.48, 37.62], [2.3, -4.18, 37.61], [0.67, -9.91, 36.79], [-0.99, -7.03, 35.57], [1.51, -8.45, 35.28], [1.51, -5.62, 35.28], [3.96, -7.03, 35.28], [2.33, -7.03, 34.26], [0.67, -9.91, 32.99], [-1.82, -8.47, 32.99], [3.16, -8.47, 32.99], [0.67, -7.03, 32.99], [-1.0, -7.03, 31.85], [2.34, -7.04, 30.67], [-0.19, -5.59, 30.69], [-0.18, -8.49, 30.67], [-2.66, -7.04, 30.69], [0.73, -9.93, 29.4], [-0.93, -7.03, 28.41], [1.51, -8.39, 28.45], [1.44, -5.68, 28.45], [3.99, -7.03, 28.25], [2.43, -6.86, 27.15], [-2.66, -4.15, 37.96], [-0.16, -11.31, 37.62], [-0.13, -2.73, 37.62], [2.3, -9.93, 37.61], [0.67, -4.15, 36.79], [-0.99, -1.28, 35.57], [-3.47, -5.57, 35.28], [-3.48, -2.74, 35.28], [-1.02, -4.15, 35.28], [-2.65, -4.15, 34.26], [0.67, -4.16, 32.99], [-1.82, -2.72, 32.99], [-1.82, -5.59, 32.99], [-4.32, -4.16, 32.99], [-0.98, -1.27, 31.81], [-2.67, -4.14, 30.64], [-0.16, -11.36, 30.62], [-0.16, -2.7, 30.64], [2.33, -9.92, 30.64], [0.63, -4.11, 29.4], [-1.11, -1.25, 27.96], [-3.38, -5.64, 28.39], [-3.43, -2.71, 28.29], [-0.97, -4.13, 28.34], [-2.79, -4.26, 27.02]], "largest_force_eV_per_A": 0.035}, "notes_on_the_results": {"warnings": ["InGaO₃'s bare levels, and so the dipole, are those of its partly filled plane, and may be far from a real surface's. So may the line-up, where the crystals hardly bond.", "The Fermi level has reached r²SCAN's own conduction band, whose carriers hold it back, so the barriers are less sure. The edges are read just behind the relaxed atoms.", "A negative barrier's size isn't reliable, since the edges were corrected after the charge had settled, and the k-mesh misses the band's extremum. It means that there is little or no barrier, and that the other is about the gap.", "The joined cell has rearranged, moving an atom of O in InGaO₃ by 2.7 Å, and another search could end elsewhere.", "The crystals have begun to react or mix, and the values include that. These atoms have lost at least half of their shortest bonds to their own crystal, and are bonded to the other: 3 O of InGaO₃ (from Ga to Nb)."]}, "run_times": ["structure search with the learned potential PET-MAD and D3 (140 atoms): 409 s on 16 vCPUs (AMD EPYC).", "r²SCAN+rVV10 potentials and edges of a bulk crystal in our DFT code (10 atoms): 6 s on 16 vCPUs (AMD EPYC).", "HSE06 band edges of a bulk crystal in our DFT code (10 atoms): 8 s on 16 vCPUs (AMD EPYC).", "r²SCAN+rVV10 relaxation of a slab in our DFT code, 3 runs (50 to 140 atoms): 71 to 680 s each on 16 vCPUs (Intel Xeon).", "r²SCAN+rVV10 single point of a slab in our DFT code, 3 runs (50 to 140 atoms): 62 to 389 s each on 16 vCPUs (Intel Xeon)."]}